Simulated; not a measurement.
{"formula": "Ac2CuP2O", "space_group": "C2/m", "property": "orbital make-up of the electronic states", "method": {"name": "r²SCAN, with Löwdin's projections of the states", "program": "our DFT code", "known_error": "In our tests on 61 crystals, our DFT code and VASP agreed within 0.05 eV on a centre and 1 point on a share nine times in ten, but another choice of orbitals often changes a share by 10 to 60% of itself, and typically moves a centre by 0.1 eV, or by 0.3 for an early metal's d and 0.7 for a metal's p."}, "notes": ["Our DFT code projects the states on free atoms' orbitals, made orthogonal by Löwdin's method, and our own script averages over energy, so counts and shares are approximate.", "A shell's centre is the mean energy of the middle 80% of its filled states, over all its element's atoms, and its marks are the means around their 10% and 90% points. Its count includes its share of the bonds, so a formally empty shell has one too.", "What a shell has below the lowest energy that is counted, as in the 2s bands of N, O and F, is left out, so its count can be short.", "Energies are from the valence-band top, and states are counted down to −12 eV. A shell may have gaps between its marks, so its centre is a mean and needn't be a level. Weight in a distant band can pull a mark far out, and the centre too.", "The shares of the highest filled and the lowest empty state are means over any states that are degenerate with them. Those within 0.3 eV can differ, since a flatter band nearby can outweigh that state.", "The rest of the states lies in shells that aren't named, such as most elements' outer s, or in no orbital, as between the atoms. Most metals' empty p shells aren't projected on, so their neighbours' counts and shares take in part of that weight.", "The d shell of Ac is wide enough to take in part of the neighbours' states, so its weight in the filled states can be too high.", "The f shell of Ac is empty in the free atom, so its count is mixed in from other states, and its weight in the filled states depends much on the projection.", "r²SCAN puts the empty f levels of Ac too low, so their share of the lowest empty states can be too high.", "The values leave out spin–orbit coupling.", "The remaining notes are on the crystal's structure and ground state.", "r²SCAN puts Cu's and Ag's filled d levels too high, so such a compound's gap is typically 0.6 to 1.1 eV too narrow, and can close."], "values": {"filled_shells": {"Ac 6d": {"electrons_per_atom": 1.6, "centre_eV": -3.53, "lower_mark_eV": -7.8, "upper_mark_eV": -1.2}, "Ac 5f": {"electrons_per_atom": 0.5, "centre_eV": -3.3, "lower_mark_eV": -7.8, "upper_mark_eV": -1.0}, "Cu 3d": {"electrons_per_atom": 9.7, "centre_eV": -3.24, "lower_mark_eV": -4.2, "upper_mark_eV": -2.0}, "P 3p": {"electrons_per_atom": 3.7, "centre_eV": -2.84, "lower_mark_eV": -5.0, "upper_mark_eV": -1.0}, "O 2p": {"electrons_per_atom": 4.6, "centre_eV": -4.13, "lower_mark_eV": -4.8, "upper_mark_eV": -3.2}}, "shares_within_0.3_eV_of_the_valence_band_top_percent": {"P 3p": 62, "Cu 3d": 15, "Ac 6d": 12, "Ac 5f": 8, "O 2p": 1, "the rest": 2}, "shares_within_0.3_eV_of_the_conduction_band_bottom_percent": {"Ac 6d": 56, "P 3p": 16, "Ac 5f": 6, "Cu 3d": 6, "O 2p": 1, "the rest": 15}, "shares_of_the_highest_filled_state_percent": {"P 3p": 66, "Cu 3d": 16, "Ac 5f": 10, "Ac 6d": 6, "the rest": 2}, "shares_of_the_lowest_empty_state_percent": {"Ac 6d": 66, "P 3p": 9, "Cu 3d": 6, "Ac 5f": 5, "O 2p": 1, "the rest": 13}}, "structure": {"cell": {"a": 15.613, "b": 4.236, "c": 10.321, "beta": 128.99}, "sites": [["Ac", "4i", 0.1265, 0, 0.4496], ["Ac", "4i", 0.1733, 0, 0.1118], ["Cu", "4i", 0.4073, 0, 0.1937], ["P", "4i", 0.1414, 0, 0.7727], ["P", "4i", 0.4686, 0, 0.8671], ["O", "4i", 0.2754, 0, 0.4212]], "relaxed_in": "r²SCAN", "starting_structure": "a guess, made by putting other elements into another crystal's structure, and relaxing or resizing it with learned potentials"}, "ground_state": {"method": "r²SCAN", "program": "our DFT code", "energy_above_hull_meV_per_atom": 0, "magnetic_order": "none"}, "run_times": {"this_property": ["Our DFT code, r²SCAN single point with density of states (12 atoms, 8×8×8 k-mesh, 14×14×14 k-mesh for the density of states): 1.8 min on 16 vCPUs (AMD EPYC)."]}}